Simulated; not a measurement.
{"reaction": "HfCpCl3 + B(OH)(OSiH3)2 → Hf(OB(OSiH3)2)Cl3 + CpH", "site": "B(OH)(OSiH3)2 stands for boron's hydroxyl. The surface is silica.", "what": "Exchange. It breaks Hf–C and H–O, and makes Hf–O and H–C.", "abbreviations": {"CpH": "cyclopentadiene, C5H6", "Cp": "cyclopentadienyl, C5H5"}, "about": "In area-selective deposition, unwanted growth often starts at a few sites or flaws of the surface that should stay bare. This is one first reaction at such a site, of a precursor, a fragment of one, an inhibitor, a co-reactant or a by-product. The second reactant is a small molecule that stands for one site of a surface, and its other groups only cap the bonds that would go on into the solid. It's free in the gas, so it lacks the solid's stiffness, crowding and neighbouring sites, and a cap that bends round and binds can set a value or a trend. Each molecule is taken as a monomer, though some dimerise, as many of Al's do. The entropies and rates are those of two free molecules, so they don't give a chance of sticking to a surface. The reaction was listed by rule, so the same pair may react faster in another way, and its molecules may never have been made. A complex may be held by a cap, and needn't be the lowest. Formulas show which atoms were joined at the start, and no multiple bonds.", "method": {"program": "PySCF 2.15.1, in Gaussian basis sets with density fitting. Elements beyond Kr have scalar-relativistic core potentials, and lighter ones no relativity.", "search": "The learned potential OrbMol-v2 searched each molecule's shapes, conformers and spins. It sought the path from random guesses with the bonds half made, and by drawing the free molecules together, and followed each saddle down on both sides. Isomers of one complex are taken to interconvert freely.", "structures": "The lowest few forms of each molecule and the lowest path's saddles were relaxed in ωB97X-D3(BJ), in def2-TZVP with def2-SVP on C and H. So were that path's intermediates, and the reactants' complex and the deepest one where the potential binds them by over 34 kJ/mol, in one whole spin. That functional also gave the harmonic vibrations (by finite differences), the dipoles, the Mayer bond orders and the Hirshfeld charges, whose free atoms are spherical, spin-restricted Hartree–Fock ones.", "energies": "Single points on those structures in def2-TZVPD, with no counterpoise correction. ωB97M-V is the main method, and each molecule has the spin that is lowest in it. Open shells are unrestricted, and so is a singlet saddle, pair's complex or molecule with a partly filled d shell, where ωB97X-D3(BJ) finds that lower. Those states were tested for stability only in that functional, from which the others start. The d⁰ molecules of Cr, Ru and Os were tested too, unless a doubt says otherwise, but are taken as open shells only where all four functionals prefer that by 8 kJ/mol or more, since exact exchange favours it. Other singlet molecules are restricted and untested. r²SCAN has no exact exchange, and usually puts barriers too low. Spin–orbit coupling is left out, but for the levels of free O, OH and halogen atoms, which are from separate first-order PBE0 runs in our DFT code.", "CCSD(T)": "On restricted Hartree–Fock orbitals with a frozen core, in def2-TZVPP, plus MP2's change on going to def2-QZVPP. It isn't extrapolated to a complete basis. Transition metals' outer s and p shells, and the d shells of Ga to Br and In to I, are correlated in these valence bases with no counterpoise correction, which overbinds their saddles and complexes (by up to 26 kJ/mol, or 39%, in a few tests in MP2).", "thermal_terms": "Ideal gases at 1 bar, of rigid rotors with unscaled harmonic vibrations, each in one conformer. The entropy of modes under about 100 cm⁻¹ is damped by Grimme's formula. All the methods share these terms.", "rates": "Transition-state theory from the free reactants over each saddle, with Eckart's tunnelling. That is in series with their meeting, as hard spheres 5 Å across, and with the products' parting, by detailed balance with such a meeting (or for a single product, with its falling apart at kT/h). They're forward rates, in the limit of high pressure, with any complex in a steady state. An error of 10 kJ/mol changes one eightfold at 300 °C. The shared entropies' error can be tenfold too, and isn't in the spread.", "starts": "The second search also started from saddles that further searches had found on the potential, mostly by starting from the same molecule's at other sites."}, "known_errors": ["Against measurements on small molecules, ωB97M-V missed three of our five marks. Its reaction enthalpies are off by 7 kJ/mol on average (8%) in 27 cases with no transition metal, which passed, and by 20 (24%) in 14 with one, which missed. Its 16 rates of abstraction are off threefold on average, which passed. Its 12 other rates are off twentyfold, and their changes between like cases by 106%, which missed. The worst are its only two of transition metals: Ti(NMe2)4 with NH3 is ten million times too slow, for no known reason, and Fe(CO)4 with H2, which changes spin, 20,000 times too fast. Its 20 activation energies are off by 7 kJ/mol (42%), which missed. In that order CCSD(T), which lacks that Ti case, is off by 6%, 16%, elevenfold, eightfold and 21%. Four more cases have no calculated rate. Nearly all the rates are of silanes and germanes, and none is of Mo, W, Ru, Rh or Ir, nor of an exchange between centres, a silylation, an addition to an oxo or a transfer of O.", "In 47 random cases with a rate, most of them small, a separate search from other random starts gave one over ten times higher in 1 (2%), by 300,000 times, and over ten times lower in 2.", "DFT refines only the potential's lowest saddle for a stage, unless that fails. ", "No site's model was checked against a measurement on a surface. So a small difference between two sites may be chance."], "molecules": {"HfCpCl3": {"spin": "singlet", "reacting_bonds": ["Hf–C 2.47 Å, order 0.37; summed over that group's 5 donor atoms, 1.82"], "charges_e": ["Hf +0.56"], "dipole_D": 4.32, "symmetry_number": 1}, "B(OH)(OSiH3)2": {"spin": "singlet", "reacting_bonds": ["H–O 0.96 Å, order 0.91"], "dipole_D": 0.68, "symmetry_number": 1}, "Hf(OB(OSiH3)2)Cl3": {"search": "This form is from a further search, which drew its ligands' loose donor atoms to the metal. It's 10 kJ/mol under the first search's in ωB97M-V, from which the path was sought.", "spin": "singlet", "reacting_bonds": ["Hf–O 2.00 Å, order 0.94"], "charges_e": ["Hf +0.70"], "dipole_D": 4.49, "symmetry_number": 1}, "CpH": {"spin": "singlet", "reacting_bonds": ["H–C 1.11 Å, order 0.92"], "dipole_D": 0.49, "symmetry_number": 2}}, "reaction_enthalpy_at_298_K_kJ_mol": {"ωB97M-V": 18.2, "PW6B95-D3(BJ)": 24.7, "PBE0-D3(BJ)": 24.3, "r²SCAN-D4": 13.3, "CCSD(T)": 14.4, "range": "11.4 kJ/mol, 60% of their mean size", "signs": "agree"}, "of_which_zero_point_kJ_mol": -6.2, "reaction_entropy_at_298_K_J_mol_K": -3.4, "ωB97M-V_reaction_free_energy_at_1_bar_kJ_mol": {"100 °C": 20.2, "200 °C": 21.6, "300 °C": 23.2, "400 °C": 25.0}, "paths": [{"whole_spin": "singlet", "tries": 226, "path": "The lowest that one search found. A lower one may exist.", "another_search": "Those tries were in two searches, and the other's path is 0.8 powers of ten slower at 300 °C in ωB97M-V.", "stages": [{"saddle_between": "the reactants' complex and the products' complex, by descents on the potential, whose saddle is like this one", "imaginary_mode_cm-1": "1368i", "enthalpy_over_the_free_reactants_at_298_K_kJ_mol": {"ωB97M-V": 62.6, "PW6B95-D3(BJ)": 65.5, "PBE0-D3(BJ)": 59.6, "r²SCAN-D4": 47.7, "range": "17.8 kJ/mol, 30% of their mean size", "signs": "agree"}, "of_which_zero_point_kJ_mol": -13.5, "entropy_at_298_K_J_mol_K": -211.0, "parting": ["Hf–C 2.55 Å, order 0.44; summed over that group's 5 donor atoms, 0.66", "H–O 1.24 Å, order 0.38"], "forming": ["Hf–O 2.14 Å, order 0.61", "H–C 1.43 Å, order 0.44"], "other_bonds_between_the_two": ["Hf–O 2.35 Å, order 0.27"], "charge_on_the_first_reactants_atoms_e": -0.06, "structure_Å": "Hf 0.00 0.00 0.00; C -0.11 -2.57 -2.83; H 0.50 -3.44 -3.12; C -0.91 -2.48 -1.71; H -1.06 -3.25 -0.95; C -1.51 -1.16 -1.70; H -2.34 -0.85 -1.05; C -1.10 -0.48 -2.86; H -1.39 0.53 -3.15; C -0.14 -1.30 -3.53; H 0.25 -1.11 -4.53; Cl 1.65 1.12 1.27; Cl -1.21 -1.16 1.67; Cl -1.25 1.93 -0.47; O 1.39 -0.42 -1.58; H 0.77 -0.70 -2.61; B 1.99 -1.54 -1.04; O 1.48 -1.80 0.23; Si 1.75 -2.96 1.42; H 1.72 -2.26 2.72; H 3.08 -3.56 1.16; H 0.68 -3.98 1.31; O 2.94 -2.30 -1.61; Si 3.65 -2.32 -3.12; H 5.11 -2.38 -2.92; H 3.27 -1.10 -3.87; H 3.17 -3.53 -3.83"}], "lowest_complexes_found": [{"what": "the reactants' complex", "enthalpy_over_the_free_reactants_at_298_K_kJ_mol": {"ωB97M-V": -40.0, "PW6B95-D3(BJ)": -38.8, "PBE0-D3(BJ)": -32.1, "r²SCAN-D4": -30.8, "range": "9.2 kJ/mol, 26% of their mean size", "signs": "agree"}, "entropy_at_298_K_J_mol_K": -203.8, "parting": ["Hf–C 2.46 Å, order 0.39; summed over that group's 5 donor atoms, 1.89", "H–O 0.97 Å, order 0.86"], "forming": ["Hf–O 2.37 Å, order 0.31", "H–C 3.68 Å, order 0.00"], "charge_on_the_first_reactants_atoms_e": -0.09}]}], "rates": {"°C": [100, 200, 300, 400], "log10_rate_constant_cm3_per_molecule_and_s": {"ωB97M-V": [-25.7, -23.9, -22.7, -21.8], "PW6B95-D3(BJ)": [-26.1, -24.2, -23.0, -22.0], "PBE0-D3(BJ)": [-25.3, -23.6, -22.4, -21.6], "r²SCAN-D4": [-23.6, -22.3, -21.4, -20.7], "range": [2.5, 1.9, 1.6, 1.3]}, "ωB97M-V_log10_chance_per_collision": [-16.0, -14.3, -13.2, -12.3], "ωB97M-V_limited_at_300_°C_by": "a saddle", "ωB97M-V_tunnelling_factor_at_the_highest_saddle": [3.9, 2.2, 1.7, 1.5]}, "doubts": ["Some of these results are doubtful; see the notes after them."], "notes_on_the_results": {"doubts": ["In the product the new group has bent back and binds the metal again (Hf–O 2.34 Å, order 0.27), which lowers its enthalpy and entropy. A surface may not allow that, unless it's by a neighbouring group of the site itself.", "The highest saddle is also held by another of the model's groups (Hf–O 2.35 Å, order 0.27). Unless that is a neighbouring group of the site itself, a surface may not offer it, so the saddle may lie too low.", "On the potential the singlet saddle's descent towards the reactants stops in a strained form, about 58 kJ/mol over them. The way between the two wasn't sought, so the barrier may be higher."]}, "run_times": ["search over shapes, conformers and spins, with the learned potential OrbMol-v2, 4 runs (11 to 16 atoms): 20 to 55 s each on 4 vCPUs (AMD EPYC, Intel Xeon).", "ωB97X-D3(BJ) relaxations and vibrations, and single points in four functionals, in PySCF, 2 runs (13 to 14 atoms): 347 to 1,043 s each on 8 vCPUs (AMD EPYC).", "ωB97X-D3(BJ) relaxations and vibrations, and single points in four functionals, in PySCF, 2 runs (16 atoms): 1,479 to 2,258 s each on 16 vCPUs (AMD EPYC).", "ωB97X-D3(BJ) relaxations and vibrations, and single points in four functionals, in PySCF (11 atoms): 154 s on 4 vCPUs (AMD EPYC).", "search for a reaction's path, with the learned potential OrbMol-v2, 2 runs (27 atoms): 900 to 1,131 s each on 16 vCPUs (AMD EPYC).", "ωB97X-D3(BJ) saddle search and vibrations, and single points in four functionals, in PySCF, 2 runs (27 atoms): 4,274 to 5,150 s each on 32 vCPUs (AMD EPYC, Intel Xeon).", "ωB97X-D3(BJ) relaxation of a complex, its vibrations, and single points in four functionals, in PySCF, 2 runs (27 atoms): 4,968 to 5,256 s each on 32 vCPUs (AMD EPYC, Intel Xeon).", "CCSD(T) in a triple-zeta basis, and MP2 in that and a quadruple-zeta one, in PySCF, 2 runs (14 to 16 atoms): 5,719 to 7,229 s each on 32 vCPUs (AMD EPYC).", "CCSD(T) in a triple-zeta basis, and MP2 in that and a quadruple-zeta one, in PySCF (13 atoms): 1,434 s on 16 vCPUs (AMD EPYC).", "search for forms with a further donor on the metal, with the learned potential OrbMol-v2 (16 atoms): 53 s on 8 vCPUs (AMD EPYC).", "CCSD(T) in a triple-zeta basis, and MP2 in that and a quadruple-zeta one, in PySCF (11 atoms): 295 s on 8 vCPUs (AMD EPYC)."]}